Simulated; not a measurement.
{"formula": "SnGe2O4", "space_group": "P4_2/mbc", "property": "elastic stiffness", "method": {"name": "r²SCAN, from the stresses under strains of about 1% with the atoms relaxed, at 0 K", "program": "dft", "known_error": "In our tests of r²SCAN on semiconductors and insulators without moments, the bulk modulus was typically 6% from the measured one (167 crystals), and the shear modulus 4%, mostly too high (57)."}, "notes": ["The constants are the independent ones, in Voigt's notation, with x along a and y in the plane of a and b.", "The first three moduli are a polycrystal's, as Hill's means of Reuss's and Voigt's bounds, and they give the sound speeds and the Debye temperature. The hydrostatic bulk modulus is a single crystal's, in the limit of zero pressure. The minimum conductivity is Cahill's estimate of what vibrations alone would carry in the same solid fully disordered, at high temperature, and isn't the crystal's.", "An elastically stable crystal can still have unstable vibrations.", "The values leave out spin–orbit coupling.", "The remaining notes are on the crystal's structure and ground state.", "The gap in r²SCAN is typically 20 to 30% too narrow, by our tests."], "caution": "Some of these results are doubtful; see the notes after them.", "structure": {"cell": {"a": 8.339, "c": 6.073}, "sites": [["Sn", "4d", 0, 0.5, 0.25], ["Ge", "8h", 0.1585, 0.1711, 0], ["O", "8g", 0.3236, 0.8236, 0.25], ["O", "8h", 0.1082, 0.6269, 0]], "relaxed_in": "r²SCAN", "starting_structure": "a guess, made by putting other elements into another crystal's structure, and relaxing or resizing it with learned potentials"}, "values": {"bulk_modulus_GPa": 74.2, "shear_modulus_GPa": 28.5, "young_modulus_GPa": 75.7, "poisson_ratio": 0.33, "elastically_stable": true, "elastic_constants_GPa": {"C11": 84.7, "C12": 74.5, "C13": 43.6, "C33": 190, "C44": 34.7, "C66": 62.3}, "density_g_per_cm3": 5.16, "hydrostatic_bulk_modulus_GPa": 72.5, "bulk_modulus_bounds_GPa": [72.5, 75.9], "shear_modulus_bounds_GPa": [17.4, 39.5], "universal_anisotropy_index": 6.4, "bulk_over_shear_modulus": 2.61, "young_moduli_along_x_y_z_GPa": [19.0, 19.0, 166], "linear_compressibilities_along_x_y_z_per_TPa": [5.54, 5.54, 2.72], "longitudinal_sound_speed_km_per_s": 4.66, "transverse_sound_speed_km_per_s": 2.35, "mean_sound_speed_km_per_s": 2.63, "debye_temperature_K": 317, "minimum_lattice_thermal_conductivity_W_per_m_K": 0.85}, "ground_state": {"method": "r²SCAN", "program": "dft", "energy_above_hull_meV_per_atom": 142, "magnetic_order": "none"}, "notes_on_the_results": {"notes": ["The crystal is so anisotropic that its polycrystal's shear modulus, and what follows from that, is only a rough guide."]}, "run_times": {"this_property": ["r²SCAN relaxation in a fixed cell for the elastic constants, 5 runs (28 atoms, 54 k-points): from 7 s (2 steps) to 34 s (5 steps) on 16 vCPUs (AMD EPYC), summing to 1.9 min."]}}